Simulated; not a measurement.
{"material": "P6/mmm YSi₂(10-10) on P-4m2 InGaP₂(001) [zincblende (100)]", "family": "metals on semiconductors and insulators", "design": {"substrate": "InGaP2", "film": "YSi2 P6/mmm", "fit": 1}, "method": "One abrupt interface between two stoichiometric slabs in vacuum, at 0 K, with the film strained to the substrate. Indices are on the axes of each space group's standard setting. Each crystal was relaxed beforehand in r²SCAN+rVV10 in VASP. The learned potential PET-MAD ranked its faces and endings, and with D3 chose the arrangement, and but for magnetic metals and some other magnets set the film's thinning and inner displacements and each slab's far face, which DFT holds as they are. r²SCAN+rVV10 in our DFT code (PAW, 480 eV, dipole correction) relaxed up to 6 Å on each side of the interface, and the same atoms of each slab alone, for up to three pairs of endings. The values are those of the pair with the highest work of separation less the cost of its two cuts, which is the potential's less what the bare slabs gain in DFT. Band edges are those of the unstrained bulk crystals in HSE06, plus any spin–orbit shift from r²SCAN in VASP, lined up by the atoms' potentials in each slab's middle, and followed to the interface along any field there.", "check_against_measurements": {"summary": "The barriers were compared with published measurements on 249 pairs, whatever face was measured and with a pair's two barriers related by its measured gap, and were 0.45 eV off for electrons and 0.53 for holes (root mean square), with the largest misses on wide gaps. Their differences between two substrates under one metal beat predicting none, though for electrons only narrowly without the gaps of over 5 eV, but those between two metals on one substrate didn't: they were 0.44 eV off against 0.38, though 70% of those measured at 0.2 eV or more had the right sign. The works were compared with those of 62 pairs, mostly from liquid drops on ceramics or glass and then raised by 28% (the median by which the solid metals' calculated surface energies exceed their liquids' measured surface tensions), and were 0.76 J/m² too high on average, most of all on nitrides, SiC and diamond, and their differences were worse than predicting none (1.04 against 0.54 J/m²). The dipole is unchecked. Where two metals' barriers were calculated to differ by 0.65 eV or more, the measured difference was typically a third of that, so a ranking of metals is the calculation's, and may not hold in real contacts. The 25 electron barriers that were calculated at 0.6 eV or less, with 1.5 eV or more for holes, were 0.5 eV too low on average. About a fifth of the library was added after this comparison: most of its magnets, ordered alloys and semimetals, every crystal of over 24 atoms, and those with Pr, Nd or a noble gas. Eleven electron barriers with those metals, seven of them Cr's, were then 0.77 eV off, or 0.43 without Cr on BN, which was 2.2 eV too low. Three more were stopped unfinished.", "properties": {"electron barrier": {"bar": "missed, with an error in a change of substrate of 0.63 eV, against a bar of 0.40 and 1.31 for predicting no change", "least_change_taken_as_resolved": "0.65 eV"}, "hole barrier": {"bar": "missed, with an error in a change of substrate of 0.80 eV, against a bar of 0.40 and 1.71 for predicting no change", "least_change_taken_as_resolved": "0.8 eV"}}, "failed": {"a barrier's change between two metals on one substrate": "an error of 0.44 eV, against a bar of 0.40 and 0.38 for predicting no change", "work of separation": "an error in a change of 1.04 J/m², against a bar of 0.45 and 0.54 for predicting no change"}}, "warnings": ["Under this face, InGaP₂'s ordered cell has planes with unlike shares of In and Ga, where a random alloy's are alike. So its bare levels and the values belong to this ordering and ending, and needn't be the alloy's.", "InGaP₂ is a small ordered cell, which stands for a crystal whose mixed atoms are usually disordered. Its gap and band edges may differ from a random one's by a few tenths of an eV.", "Nothing tests how far the two crystals would react in time, or whether this interface could be grown. Other faces, endings or oxygen contents can give very different values."], "caution": "Some of these results are doubtful; see the notes after them.", "substrate": {"formula": "InGaP2", "space_group": "P-4m2", "lattice_lengths_A": [3.985, 3.985, 5.709], "face": "(001)", "cells_in_the_ending": 2, "outer_planes_before_relaxing": "Ga, P₂ at 1.3 Å, In₂ at 2.9 Å", "on_the_relaxed_bare_face": "each element's outermost atom lies at a depth of 0.0 Å for Ga, 0.1 Å for P and 1.7 Å for In", "hse06_gap_eV": 1.78, "r2scan_rvv10_gap_without_spin_orbit_coupling_eV": 1.39, "spin_orbit_coupling_included": true, "bare_ionisation_energy_eV": 5.33, "bare_electron_affinity_eV": 3.55}, "film": {"formula": "YSi2", "space_group": "P6/mmm", "lattice_lengths_A": [4.067, 4.067, 3.975], "face": "(10-10)", "cells_in_the_ending": 1, "outer_planes_before_relaxing": "Si, Y at 1.2 Å, Si at 2.3 Å", "on_the_relaxed_bare_face": "each element's outermost atom lies at a depth of 0.0 Å for Si and 1.1 Å for Y", "note": "The lattice lengths are the unstrained crystal's, and the bare levels the strained film's.", "bare_work_function_eV": 4.55}, "fit": "2 cells of YSi₂(10-10) on 2 of InGaP₂(001), with [1-21-3] along [110], in 31.8 Å² and 56 atoms; the film is strained by +0.2% and −2.0% in the plane and +1.7% along its normal", "values": {"electron_barrier_eV": 0.41, "hole_barrier_eV": 1.37, "work_of_separation_J_per_m2": 1.68, "shortest_distance_across_A": 2.33, "interface_dipole_eV": 0.59}, "standard_errors": {}, "definitions": {"electron_barrier_eV": "The substrate's conduction edge less the Fermi level.", "hole_barrier_eV": "The Fermi level less the substrate's valence edge.", "work_of_separation_J_per_m2": "The energy to part the interface into two relaxed slabs, with the film still strained.", "shortest_distance_across_A": "The shortest distance between an atom of the substrate and one of the film.", "interface_dipole_eV": "How far joining raises the film's levels against the substrate's, from where a common vacuum level puts them."}, "search": ["the learned potential PET-MAD, with D3's dispersion, relaxed 32 placings of 2 pairs of endings, and has a work of separation of 1.72 J/m² for this one", "InGaP₂(001) is made neutral by a partly filled outer plane, and ends, before relaxing and in 2 cells of its face, in Ga, P₂ at 1.3 Å, In₂ at 2.9 Å", "YSi₂ ends, before relaxing and in one cell of its face, in Si, Y at 1.2 Å, Si at 2.3 Å", "InGaP₂'s indices are on its ordered cell's axes, and its (001) is the (100) face of its parent zincblende"], "other_endings": ["in the same DFT with InGaP₂ ending in In, P₂ at 1.5 Å, Ga₂ at 2.9 Å, which ranks 0.50 J/m² behind: electron barrier 1.36 eV, hole barrier 0.42 eV, dipole +0.06 eV and work of separation 1.25 J/m², with a bare ionisation energy of 4.90 eV for InGaP₂ and Si–In nearest across (its joined cell's furthest atom, of In, moved 0.78 Å)"], "bonding": "shortest distance across 2.33 Å (Si–P, the film's atom first); contacts within 1.17 times their covalent radii and 0.7 Å of both atoms' shortest: Si–P 6.3 per nm² at 2.33 Å, Si–Ga 6.3 per nm² at 2.47–2.50 Å", "structure": {"cell_A": [[3.985, 3.985, 0.0], [-3.985, 3.985, 0.0], [0.0, 0.0, 50.4]], "symbols": "Ga P P In In P P Ga Ga P P In In P P Ga Ga P P In In P P Ga Ga P P In In P P Ga Si Y Si Si Y Si Si Y Si Si Y Si Si Y Si Si Y Si Si Y Si Si Y Si", "substrate_atoms": 32, "positions_from_the_learned_potential_A": [[-1.99, 5.98, 7.37], [1.99, 4.18, 7.45], [-1.99, 3.79, 7.45], [-0.0, 7.97, 9.09], [-0.0, 3.98, 9.09], [0.0, 5.97, 10.65], [-0.0, 1.99, 10.65], [1.99, 1.99, 11.95], [-1.99, 1.99, 11.95], [1.99, 3.98, 13.26], [-1.99, 3.98, 13.26], [0.0, 0.0, 14.81], [0.0, 3.98, 14.81], [0.0, 5.98, 16.35], [0.0, 1.99, 16.35], [1.99, 1.99, 17.66], [-1.99, 1.99, 17.66], [1.99, 3.98, 18.97], [-1.99, 3.98, 18.97], [0.0, 0.0, 20.51], [0.0, 3.98, 20.51], [0.0, 5.98, 22.06], [0.0, 1.99, 22.06], [1.99, 1.99, 23.37], [-1.99, 1.99, 23.37], [1.99, 3.99, 24.69], [-1.99, 3.98, 24.67], [-3.97, 3.98, 26.2], [-0.01, 3.98, 26.21], [-0.06, 5.97, 27.78], [0.05, 1.99, 27.78], [1.99, 5.85, 29.07], [1.99, 5.98, 43.03], [-0.0, 0.01, 41.93], [1.99, 2.0, 40.75], [1.99, 3.99, 39.52], [-0.0, 5.98, 38.31], [1.99, 3.99, 37.2], [-1.99, 2.0, 35.97], [-3.95, 4.0, 34.93], [1.99, 2.31, 33.6], [1.99, 3.89, 30.59], [0.03, 5.97, 31.55], [1.99, 2.12, 29.06], [1.99, 1.99, 43.03], [-0.0, 3.99, 41.93], [-1.99, 2.0, 40.75], [-1.99, 3.99, 39.52], [-0.0, 2.0, 38.31], [-2.0, 3.99, 37.2], [1.99, 2.0, 35.97], [-0.04, 4.0, 34.93], [1.99, 5.73, 33.63], [-2.0, 4.03, 32.66], [-0.04, 1.98, 31.55], [-1.99, 4.04, 30.3]], "relaxed_positions_A": [[-1.99, 5.98, 7.37], [1.99, 4.18, 7.45], [-1.99, 3.79, 7.45], [-0.0, 7.97, 9.09], [-0.0, 3.98, 9.09], [0.0, 5.97, 10.65], [-0.0, 1.99, 10.65], [1.99, 1.99, 11.95], [-1.99, 1.99, 11.95], [1.99, 3.98, 13.26], [-1.99, 3.98, 13.26], [0.0, 0.0, 14.81], [0.0, 3.98, 14.81], [0.0, 5.98, 16.35], [0.0, 1.99, 16.35], [1.99, 1.99, 17.66], [-1.99, 1.99, 17.66], [1.99, 3.98, 18.97], [-1.99, 3.98, 18.97], [0.0, 0.0, 20.51], [0.0, 3.98, 20.51], [0.0, 5.98, 22.06], [0.0, 1.99, 22.06], [1.99, 1.99, 23.37], [-1.99, 1.99, 23.37], [1.99, 3.99, 24.68], [-1.99, 3.98, 24.67], [-3.98, 3.98, 26.22], [-0.01, 3.98, 26.22], [-0.06, 5.97, 27.78], [0.06, 1.99, 27.78], [1.99, 5.86, 29.06], [1.99, 5.98, 43.02], [-0.0, 0.01, 41.92], [1.99, 2.0, 40.74], [1.99, 4.0, 39.5], [-0.0, 5.99, 38.29], [1.99, 3.99, 37.18], [-1.99, 2.0, 35.96], [-3.94, 4.0, 34.93], [1.99, 2.27, 33.62], [1.99, 3.9, 30.56], [0.03, 5.97, 31.54], [1.99, 2.09, 29.09], [1.99, 2.0, 43.02], [-0.0, 4.0, 41.92], [-1.99, 2.0, 40.74], [-1.99, 4.0, 39.5], [-0.0, 2.0, 38.29], [-2.0, 3.99, 37.18], [1.99, 2.0, 35.96], [-0.05, 4.0, 34.93], [1.99, 5.76, 33.63], [-1.99, 4.02, 32.68], [-0.03, 1.99, 31.54], [-1.99, 4.04, 30.32]], "largest_force_eV_per_A": 0.02}, "notes_on_the_results": {"known_limit": "Against measurements of liquid metals on crystals with a gap, this method's works of separation did worse than predicting no change. They are those of ideal, clean faces, and can be many times the measured ones, above all on diamond, SiC and nitrides. ", "warnings": ["InGaP₂'s bare levels, and so the dipole, are those of its partly filled plane, and may be far from a real surface's. So may the line-up, where the crystals hardly bond.", "The joined cell has rearranged, moving an atom of Si in YSi₂ by 2.1 Å, and another search could end elsewhere.", "The crystals have begun to react or mix, and the values include that. These atoms have lost at least half of their shortest bonds to their own crystal, and are bonded to the other: 1 Si of YSi₂ (from Si to Ga)."]}, "run_times": ["structure search with the learned potential PET-MAD and D3 (56 atoms): 152 s on 16 vCPUs (AMD EPYC).", "r²SCAN+rVV10 potentials and edges of a bulk crystal in our DFT code (4 atoms): 5 s on 16 vCPUs (AMD EPYC).", "HSE06 band edges of a bulk crystal in our DFT code (4 atoms): 8 s on 16 vCPUs (AMD EPYC).", "r²SCAN+rVV10 relaxation of a slab in our DFT code, 5 runs (24 to 56 atoms): 34 to 293 s each on 16 vCPUs (AMD EPYC, Intel Xeon).", "r²SCAN+rVV10 single point of a slab in our DFT code, 5 runs (24 to 56 atoms): 19 to 67 s each on 16 vCPUs (AMD EPYC, Intel Xeon)."]}